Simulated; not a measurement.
{"property": "ideal shear strength", "host": "GaSb", "host_structure": "zinc-blende", "load": "shear on (1 1 1) along [1 1 -2]", "series": ["Ideal strengths of zinc-blende GaSb", "The ideal strength of zinc-blende crystals in shear on (1 1 1) along [1 1 -2]"], "definition": "The crystal's (1 1 1) planes, whose normal is z, are sheared evenly towards [1 1 -2], which is x, with its atoms and the other five stresses relaxed. The ideal strength is the first peak of the true stress against the engineering strain, along a path that keeps the cell's periodicity and the symmetry that the load leaves. It is an upper bound for a crystal with no defects, and real ones usually fail far below it.", "method": "r²SCAN, PBEsol and RPBE each relaxed the crystal and followed its own path, in VASP 6.6.1 (a patched build), in a cell of 2 atoms with 4,096 k-points and Gaussian smearing of 0.1 eV. All values are from plane waves to 600 eV and the PAW datasets Ga_h and Sb_d_GW. Stresses were corrected for the basis's Pulay stress. An optimiser of ours relaxed whatever the load's symmetry leaves free, until what was left should change the stress by about 1% or 0.02 GPa, though a point, even the peak, can be some 6% high where the crystal is about to give way. The highest point was then nudged, within that symmetry, and relaxed again more tightly. A fall of under 2% or 0.03 GPa isn't counted as a peak. The peak is the highest calculated point, so its strain can be off by half a step, and its stress can be about 2% low. HSE06 is a single point at r²SCAN's peak, on 125 k-points. Its stress is the slope of its energy along that path, with r²SCAN's change to the finer mesh added, so it only estimates its own peak. The runs had no spin, and at the highest stress a start from parallel moments found no lower state. r²SCAN's path was tested near its highest stress, and further back if it was unstable there. The test took the phonons by finite displacements (Phonopy), at the 16 wavevectors of a supercell of 32 atoms with 36 k-points, and long waves in every direction from the elastic constants under that stress. It misses instabilities at other wavevectors, and any that has healed by that strain. Wavevectors are in the conventional cell's reciprocal vectors. Gaps are those on the k-mesh. There is no spin–orbit coupling, zero-point motion or temperature.", "known_errors": "On the cases calculated so far, the main method missed its check against published measurements, most of them taken from abstracts or at second hand: a crystal's lowest limit in shear differed from the stress at an indenter's first pop-in by 38% (1.9 GPa) at the median of 22 crystals, and was the higher in 12, and the order was right in 83% of the pairs whose measurements differ by over 30%. In a sample of cases, a finer k-mesh with less smearing moved most peaks by under 1%, but several metals' by up to 7%. Where a curve pauses, the mesh can also decide whether that pause counts as the first peak, and so change the value severalfold. Single points in a second code, our DFT code, on the same structures gave most peak stresses within 2%, and all over 1 GPa within 6%. Where PBEsol's peak was estimated in the same way as HSE06's, as a test, it missed that functional's own by 1% at the median, but by over 10% in a few cases.", "doubts": ["Some of these results are doubtful; see the notes after them."], "peak_stress_GPa": {"r2SCAN": 4.08, "PBEsol": 3.19, "RPBE": 3.39, "HSE06": 4.42}, "agreement": "The methods span 1.23 GPa, or 33% of their mean size.", "strain_at_the_peak_percent": {"r2SCAN": 28.0, "PBEsol": 24.5, "RPBE": 28.0}, "how_the_path_ends": {"r2SCAN, PBEsol and RPBE": "The stress passes through a smooth peak."}, "earlier_instability": "In r²SCAN no tested phonon or long wave is clearly unstable at a strain of 24.5%, where the stress is 98% of its highest.", "peak_stress_over_modulus_under_this_load_r2SCAN": 0.143, "unstrained_crystal": {"space_group": "F-43m (216)", "conventional_cell_to_which_the_indices_refer": {"r2SCAN": {"a_ang": 6.135}, "PBEsol": {"a_ang": 6.113}, "RPBE": {"a_ang": 6.283}}, "modulus_under_this_load_from_the_elastic_constants_r2SCAN_GPa": 28.6, "the_same_from_a_parabola_through_the_path's_first_three_points_r2SCAN_GPa": 28.9, "structure_r2SCAN": {"cell_ang": [[-1.252, 2.169, 3.542], [-1.252, -2.169, 3.542], [2.505, 0.0, 3.542]], "atoms_ang": ["Ga 0.000 0.000 0.000", "Sb 0.000 0.000 2.657"]}}, "path_r2SCAN": {"columns": ["strain_percent", "stress_GPa", "energy_meV_per_atom", "volume_change_percent", "strain_along_z_percent", "the_Ga–Sb_bond_that_stretches_most_ang", "gap_eV"], "rows": ["0.0 | 0.0 | 0.0 | 0.0 | 0.0 | 2.657 | 0.38", "1.4 | 0.39 | 0.5 | 0.0 | 0.0 | 2.66 | 0.33", "3.5 | 0.95 | 3.1 | 0.0 | 0.0 | 2.665 | 0.26", "7.0 | 1.79 | 11.9 | 0.0 | 0.1 | 2.674 | 0.18", "10.5 | 2.51 | 25.7 | -0.2 | 0.2 | 2.683 | 0.17", "14.0 | 3.1 | 43.9 | -0.2 | 0.2 | 2.692 | 0.06", "17.5 | 3.54 | 65.3 | -0.4 | 0.3 | 2.7 | 0.0", "21.0 | 3.85 | 89.4 | -0.8 | 0.2 | 2.707 | 0.0", "24.5 | 4.01 | 115.4 | -1.3 | 0.0 | 2.712 | 0.0", "28.0 | 4.08 | 142.1 | -1.8 | -0.2 | 2.718 | 0.0", "31.5 | 4.07 | 169.2 | -2.5 | -0.5 | 2.725 | 0.0", "35.0 | 3.99 | 195.9 | -3.3 | -0.9 | 2.731 | 0.0"]}, "tests_of_stability_r2SCAN": {"columns": ["strain_percent", "lowest_phonon", "stiffness_of_the_softest_long_wave_GPa"], "rows": ["24.5 | 1.32 THz at q = (0, 0.5, -0.5) | 4.6"]}, "path_PBEsol_strain_percent_and_stress_GPa": "0.0 0.0; 1.4 0.36; 3.5 0.85; 7.0 1.6; 10.5 2.21; 14.0 2.69; 17.5 3.01; 21.0 3.15; 24.5 3.19; 28.0 3.16; 31.5 2.99", "path_RPBE_strain_percent_and_stress_GPa": "0.0 0.0; 1.4 0.32; 3.5 0.79; 7.0 1.48; 10.5 2.07; 14.0 2.55; 17.5 2.95; 21.0 3.23; 24.5 3.36; 28.0 3.39; 31.5 3.36; 35.0 3.29", "at_the_highest_stress_r2SCAN": {"space_group": "Cm (8)", "stresses_xx_yy_zz_yz_xz_xy_GPa_tension_positive": [0.0, -0.01, -0.01, 0.0, 4.08, 0.0], "bonds_in_the_cell_with_their_lengths_unstrained_and_here_ang": ["1 Ga–Sb: 2.66 to 2.72", "1 Ga–Sb: 2.66 to 2.71", "2 Ga–Sb: 2.66 to 2.64"], "structure": {"cell_ang": [[-0.195, 2.252, 3.535], [-0.195, -2.252, 3.535], [3.365, 0.0, 3.535]], "atoms_ang": ["Ga -0.036 0.000 0.032", "Sb 0.780 0.000 2.620"]}}, "gaps_there_on_HSE06's_mesh_eV": {"HSE06": 0.0, "r2SCAN": 0.0}, "notes_on_the_results": {"doubts": ["HSE06's estimate is rough, since on its coarser k-mesh the same estimate of r²SCAN's own stress is 16% off."]}, "run_times": ["r²SCAN relaxation of the crystal, in VASP (2 atoms): 235 s on 16 vCPUs (AMD EPYC).", "r²SCAN relaxations along the path, in VASP, 5 runs (2 atoms): 1,211 to 1,679 s each on 16 vCPUs (AMD EPYC).", "r²SCAN single point at the peak, and a trial of moments, in VASP (2 atoms): 1,620 s on 16 vCPUs (AMD EPYC).", "HSE06 single point at the peak, in VASP (2 atoms): 1,682 s on 32 vCPUs (AMD EPYC).", "r²SCAN single point at the peak, in VASP (2 atoms): 50 s on 16 vCPUs (AMD EPYC).", "r²SCAN phonons and stiffness of the unstrained crystal, in VASP (32 atoms): 6,868 s on 32 vCPUs (Intel Xeon).", "r²SCAN phonons and stiffness of the strained crystal, in VASP (32 atoms): 25,921 s on 32 vCPUs (AMD EPYC).", "PBEsol relaxation of the crystal, in VASP (2 atoms): 38 s on 16 vCPUs (AMD EPYC).", "PBEsol relaxations along the path, in VASP (2 atoms): 1,234 s on 16 vCPUs (Intel Xeon).", "RPBE relaxation of the crystal, in VASP (2 atoms): 53 s on 16 vCPUs (AMD EPYC).", "RPBE relaxations along the path, in VASP (2 atoms): 1,334 s on 16 vCPUs (Intel Xeon)."]}